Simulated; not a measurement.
{"formula": "Y3Ga5SnO14", "space_group": "P321", "property": "orbital make-up of the electronic states", "method": {"name": "r²SCAN, with Löwdin's projections of the states", "program": "our DFT code", "known_error": "In our tests on 61 crystals, our DFT code and VASP agreed within 0.05 eV on a centre and 1 point on a share nine times in ten, but another choice of orbitals often changes a share by 10 to 60% of itself, and typically moves a centre by 0.1 eV, or by 0.3 for an early metal's d and 0.7 for a metal's p."}, "notes": ["Our DFT code projects the states on free atoms' orbitals, made orthogonal by Löwdin's method, and our own script averages over energy, so counts and shares are approximate.", "A shell's centre is the mean energy of the middle 80% of its filled states, over all its element's atoms, and its marks are the means around their 10% and 90% points. Its count includes its share of the bonds, so a formally empty shell has one too.", "What a shell has below the lowest energy that is counted, as in the 2s bands of N, O and F, is left out, so its count can be short.", "Energies are from the valence-band top, and states are counted down to −12 eV, or −17 for Ga 4s and Sn 5s. A shell may have gaps between its marks, so its centre is a mean and needn't be a level. Weight in a distant band can pull a mark far out, and the centre too.", "The shares of the highest filled and the lowest empty state are means over any states that are degenerate with them. Those within 0.3 eV can differ, since a flatter band nearby can outweigh that state.", "The d shell of Y is wide enough to take in part of the neighbours' states, so its weight in the filled states can be too high.", "These states are calculated without spin–orbit coupling, which would split Sn 5p.", "The remaining notes are on the crystal's structure and ground state.", "The gap in r²SCAN is typically 20 to 30% too narrow, by our tests."], "caution": "Some of these results are doubtful; see the notes after them.", "values": {"filled_shells": {"Y 4d": {"electrons_per_atom": 1.1, "centre_eV": -2.22, "lower_mark_eV": -4.6, "upper_mark_eV": -0.7}, "Ga 4s": {"electrons_per_atom": 0.5, "centre_eV": -5.07, "lower_mark_eV": -8.8, "upper_mark_eV": -3.3}, "Ga 4p": {"electrons_per_atom": 0.8, "centre_eV": -2.99, "lower_mark_eV": -4.6, "upper_mark_eV": -1.4}, "Sn 5s": {"electrons_per_atom": 0.6, "centre_eV": -5.92, "lower_mark_eV": -6.4, "upper_mark_eV": -4.1}, "Sn 5p": {"electrons_per_atom": 0.9, "centre_eV": -3.38, "lower_mark_eV": -4.6, "upper_mark_eV": -1.7}, "O 2p": {"electrons_per_atom": 5.0, "centre_eV": -1.83, "lower_mark_eV": -4.5, "upper_mark_eV": -0.3}}, "shares_within_0.3_eV_of_the_valence_band_top_percent": {"O 2p": 96, "Y 4d": 1, "the rest": 3}, "shares_within_0.3_eV_of_the_conduction_band_bottom_percent": {"Ga 4s": 17, "O 2p": 14, "Sn 5s": 12, "Y 4d": 3, "Ga 4p": 2, "the rest": 53}, "shares_of_the_highest_filled_state_percent": {"O 2p": 96, "Y 4d": 1, "the rest": 3}, "shares_of_the_lowest_empty_state_percent": {"Ga 4s": 18, "O 2p": 11, "Sn 5s": 11, "Y 4d": 2, "the rest": 58}}, "structure": {"cell": {"a": 7.997, "c": 5.099}, "sites": [["Y", "3e", 0.4266, 0, 0], ["Ga", "2d", "1/3", "2/3", 0.4647], ["Ga", "3f", 0.7554, 0, 0.5], ["Sn", "1a", 0, 0, 0], ["O", "2d", "1/3", "2/3", 0.8188], ["O", "6g", 0.0721, 0.2303, 0.7535], ["O", "6g", 0.1334, 0.6714, 0.2889]], "relaxed_in": "r²SCAN", "starting_structure": "a guess, made by putting other elements into another crystal's structure, and relaxing or resizing it with learned potentials"}, "ground_state": {"method": "r²SCAN", "program": "our DFT code", "energy_above_hull_meV_per_atom": 64, "magnetic_order": "none"}, "notes_on_the_results": {"notes": ["The rest of the states lies in shells that aren't named, such as most elements' outer s, or in no orbital, as between the atoms. At the conduction-band bottom it is so large that the named shells are a poor description. Most metals' empty p shells aren't projected on, so their neighbours' counts and shares take in part of that weight."]}, "run_times": {"this_property": ["Our DFT code, r²SCAN single point with density of states (23 atoms, 80 k-points, 704-point k-mesh for the density of states): 44 s on 16 vCPUs (AMD EPYC)."]}}